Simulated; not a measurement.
{"formula": "Gd6TeO12", "space_group": "R-3", "property": "refractive index and optical absorption", "method": {"name": "r²SCAN by independent particles, moved to HSE06's gap, without excitons, local fields, phonons or spin–orbit coupling", "program": "dft", "known_error": "We have no test on magnets, and in our tests on 54 other crystals with direct gaps over 1.2 eV, it missed the refractive index measured below the gap by 3% on average."}, "notes": ["In a magnet one shift for all transitions is crude, and those within an ion's own shell, which colour many such crystals, are missing. If p, d or f levels of Te form a band edge, spin–orbit coupling mixes them, which can brighten a weak or forbidden transition, though not one that parity forbids, and can shrink the spread between polarisations. r²SCAN misplaces the f levels of Gd, so the transitions from or to them are unreliable.", "Coordinates of k are in the reciprocal axes of the conventional cell.", "The remaining notes are on the crystal's structure and ground state.", "The gap in r²SCAN is typically 20 to 30% too narrow, by our tests.", "r²SCAN can choose the wrong magnetic order, or give one to a crystal that really has none."], "structure": {"cell": {"a": 9.925, "c": 9.481}, "sites": [["Gd", "18f", 0.0433, 0.2541, 0.6449], ["Te", "3a", 0, 0, 0], ["O", "18f", 0.0337, 0.2249, 0.4021], ["O", "18f", 0.0414, 0.183, 0.89]], "relaxed_in": "r²SCAN", "starting_structure": "a guess, made by putting other elements into another crystal's structure, and relaxing or resizing it with learned potentials"}, "values": {"refractive_index_at_long_wavelengths": 1.97, "electronic_permittivity": 3.89, "refractive_index_at_589_nm": 2.0, "refractive_index_at_589_nm_by_polarisation": {"across c": 2.01, "along c": 1.99}, "birefringence_at_long_wavelengths": 0.02, "birefringence_at_589_nm": 0.02, "abbe_number": 43, "onset_of_direct_absorption_at_1_per_μm_eV": 4.77, "onset_above_band_gap_eV": 0.31, "onset_of_direct_absorption_at_10_per_μm_eV": 5.97, "direct_absorption_at_589_nm_per_μm": 0, "efficiency_of_an_ideal_solar_cell_0.5_μm_thick_by_direct_absorption_percent": 0.0}, "ground_state": {"method": "r²SCAN", "program": "dft", "energy_above_hull_meV_per_atom": 0, "magnetic_order": "antiferromagnetic"}, "notes_on_the_results": {"notes": ["Every transition is moved up by 1.19 eV, which makes the least direct gap 4.61 eV, as in HSE06. The band gap in HSE06 is 4.47 eV, and without phonons nothing is absorbed between the two.", "The transition across r²SCAN's least direct gap, at a point near k = (0, 0, 0.1), is weak: its Kane energy 2|p|²/m is 0.09 eV, as a mean over polarisations (0.14 across c and 0.00 along c). The first transition at that point whose mean Kane energy is 1 eV or more lies 2.77 eV higher.", "Some polarisation reaches 1 per μm at 4.75 eV, and at 5.13 eV all of them do, a spread of 0.38 eV. By axis, it is first reached at 5.13 eV across c and 4.75 eV along c.", "Up to 12 eV, the mean ε₂, smoothed by 0.1 eV, has a peak of 6.2 at 10.5 eV.", "The onsets share the error of HSE06's gap. In our tests on crystals other than halides to which it gave 4 to 6 eV, HSE06 missed 14 measured band gaps by 0.4 eV on average, nearly always too narrow, and 28 edges of absorption by as much, either way."]}, "run_times": {"this_property": ["HSE06 single point with band energies (19 atoms, 3×3×3 k-mesh, bands at 5 k-points, spin-polarised): 2.2 min on 16 vCPUs (Intel Xeon).", "r²SCAN single point with independent-particle optics (19 atoms, 160 k-points, 228 bands, k·p interpolation between the k-points, spin-polarised): 2.8 min on 16 vCPUs (Intel Xeon).", "r²SCAN single point with independent-particle optics (19 atoms, 160 k-points, 1 k-point for the optics, 103 empty bands, spin-polarised): 2.5 min on 16 vCPUs (Intel Xeon).", "Together these used 2.0 vCPU-hours."]}}